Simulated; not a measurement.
{"material": "Fm-3m LaAs(100) on Pm-3m RbHgF₃(100)", "family": "junctions of semiconductors and insulators", "design": {"substrate": "RbHgF3", "film": "LaAs", "fit": 1}, "method": "Our DFT code. r²SCAN+rVV10 with PAW at 480 eV and a dipole correction, on two stoichiometric slabs that meet at one interface, in vacuum. A metal's slab is about 12 Å thick, and another's about 18 to 22 Å, or less in the densest crystals. The learned potential PET-MAD, with D3, thins the strained film, relaxes each slab's far face, and searches the placings of a few stored endings. It moves a magnetic metal, and some other magnets, only as a whole, and those thin as a usual metal does. For up to three pairs of endings, DFT then relaxes up to 6 Å on each side of the interface, with the rest of the film rigid, and the same atoms of each slab alone. The values are those of the pair with the highest work of separation less the cost of its two cuts, which is the potential's less what the bare slabs gain in DFT. Band edges are the unstrained bulk crystals' in HSE06, plus spin–orbit shifts from r²SCAN in VASP where an element is as heavy as Cu (in a magnet, only with Se, Br, Te or I). They are lined up by the atoms' potentials in each slab's middle, and followed to the interface along any field there. Where a metal's carriers enter r²SCAN's own bands, they are read just behind the relaxed atoms. The crystals were relaxed once beforehand in VASP's r²SCAN+rVV10, and PET-MAD ranked their faces.", "check_against_measurements": {"summary": "The valence offsets were compared with published measurements on 103 pairs, whatever face was measured, and the conduction offsets on 40, many of them derived from measured gaps. They were 0.91 and 0.93 eV off (root mean square). Half of the valence offsets were within 0.38 eV, but 19 missed by over 1 eV, and the worst by 3.9 eV. Sorted afterwards, those with a face that is said to be made neutral by a partly filled plane, or with a warning of a field, did no better than predicting no change, and those with a gap of over 6 eV were about 1.2 eV off. The work and the dipole are unchecked. About a fifth of the library was added after this comparison: most of its magnets, ordered alloys and semimetals, every crystal of over 24 atoms, and those with Pr, Nd or a noble gas.", "properties": {"valence offset": {"bar": "missed, with a mean error in a change of 0.92 eV, against a bar of 0.35 and 1.76 for predicting no change", "least_change_taken_as_resolved": "0.95 eV"}, "conduction offset": {"bar": "missed, with a mean error in a change of 0.70 eV, against a bar of 0.35 and 1.42 for predicting no change", "least_change_taken_as_resolved": "0.95 eV"}}}, "known_limit": "Our DFT code often warns that a k-mesh, which is shifted off Γ, lacks the crystal's symmetry. For 107 bulk crystals with that warning, the HSE06 gaps were within 0.1 eV of VASP's. Its effect on the slabs is untested.", "no_result": "LaAs has no gap in HSE06 with spin–orbit coupling.", "run_times": ["structure search with the learned potential PET-MAD and D3 (41 atoms): 144 s on 16 vCPUs (AMD EPYC).", "r²SCAN+rVV10 potentials and edges of a bulk crystal in our DFT code, 2 runs (2 to 5 atoms): 4 to 5 s each on 16 vCPUs (AMD EPYC).", "HSE06 band edges of a bulk crystal in our DFT code, 2 runs (2 to 5 atoms): 5 s each on 16 vCPUs (AMD EPYC)."]}